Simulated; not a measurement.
{"series": "Guests at the Σ5 (210)[001] symmetric tilt boundary of Ag (fcc)", "what_changes": "the guest", "about": "These values are gathered from the members' own records, and the series may have further members that aren't given here. A pair of members is compared in the methods that have both. The methods disagree on it if two put it in opposite orders, each by more than any stated margin, and it's otherwise too close to tell if one is within that margin. Signs are counted likewise. A percentage is null where the mean size is within the margin. Agreement between methods doesn't show that they're right.", "quantities": [{"quantity": "segregation energy, in eV: the guest's lowest form at the boundary less its lowest in the bulk, so negative where it's bound", "methods_and_checks": ["r²SCAN relaxations, from a learned potential's search, with the other methods as single points on those structures, scaled to their own lattices. They're at 0 K, with one guest in a small periodic cell. In our tests on 14 cases in metals, twice the area moved the lowest segregation energy by 0.04 eV on average (6% of the mean size, and at most 0.20 eV), and the change in the work of separation by 0.05 eV on average (5% of the mean size, and at most 0.39 eV). Harder searches on other potentials found a form over 0.05 eV lower, in the bulk or at the boundary, in none of 40 random cases, and on the faces in 1 of 40. This sort missed its lab check, of segregation energies in metals. Differences between guests' enthalpies in one metal were off by 0.43 eV, or 139% of their measured size. The median of three of our higher-energy boundaries stood for a polycrystal. Ours is the lowest site's energy at 0 K, while a measurement is made hot, and averages over many sites."], "members": [{"member": "H", "note": "In PBEsol, at the boundary, there's no value. Another form or spin state lies over 0.05 eV below r²SCAN's lowest there, in that method.", "r²SCAN": -0.14, "RPBE": -0.14}, {"member": "C", "r²SCAN": -0.34, "PBEsol": -0.44, "RPBE": -0.2}, {"member": "N", "r²SCAN": -0.42, "PBEsol": -0.54, "RPBE": -0.29}, {"member": "O", "r²SCAN": -0.57, "PBEsol": -0.76, "RPBE": -0.47}, {"member": "S", "r²SCAN": -0.57, "PBEsol": -0.64, "RPBE": -0.51}, {"member": "Ni", "r²SCAN": -0.29, "PBEsol": -0.29, "RPBE": -0.26}, {"member": "Ga", "r²SCAN": -0.31, "PBEsol": -0.38, "RPBE": -0.26}, {"member": "Te", "note": "A form that counts at the boundary moves three or more of the host's atoms by over 0.6 Å in this narrow cell, so its energy may depend on the coverage. ", "r²SCAN": -0.62, "PBEsol": -0.65, "RPBE": -0.47}], "agreement": {"margin": 0.05, "all methods": {"on_each_member's_sign": {"agree": 8, "disagree": 0}, "on_each_pair's_order": {"agree": 20, "disagree": 2, "too_close_to_tell": 6}}, "RPBE against r²SCAN": {"on_each_member's_sign": {"agree": 8, "disagree": 0}, "on_each_pair's_order": {"agree": 20, "disagree": 0, "too_close_to_tell": 8}, "mean_difference": 0.0825, "mean_absolute_difference_as_percent_of_the_mean_size": 20.2, "mean_absolute_difference_in_changes_between_members_as_percent_of_their_mean_size": 33.5}, "PBEsol against r²SCAN": {"on_each_member's_sign": {"agree": 7, "disagree": 0}, "on_each_pair's_order": {"agree": 15, "disagree": 0, "too_close_to_tell": 6}, "mean_difference": -0.0829, "mean_absolute_difference_as_percent_of_the_mean_size": 18.6, "mean_absolute_difference_in_changes_between_members_as_percent_of_their_mean_size": 44.8}}}, {"quantity": "change in the ideal work of separation, in eV for each guest, when the boundary is parted into two free faces, with the guest in its lowest form on or just under either face", "methods_and_checks": ["r²SCAN relaxations, from a learned potential's search, with the other methods as single points on those structures, scaled to their own lattices. They're at 0 K, with one guest in a small periodic cell. In our tests on 14 cases in metals, twice the area moved the lowest segregation energy by 0.04 eV on average (6% of the mean size, and at most 0.20 eV), and the change in the work of separation by 0.05 eV on average (5% of the mean size, and at most 0.39 eV). Harder searches on other potentials found a form over 0.05 eV lower, in the bulk or at the boundary, in none of 40 random cases, and on the faces in 1 of 40. This sort passed its lab check, of the sign of a guest's effect on cohesion in metals. Most of those measurements are loose, and the size of the change is unchecked."], "members": [{"member": "H", "note": "In PBEsol, at the boundary, there's no value. Another form or spin state lies over 0.05 eV below r²SCAN's lowest there, in that method.", "r²SCAN": -0.41, "RPBE": -0.33}, {"member": "C", "r²SCAN": 0.0, "PBEsol": 0.0, "RPBE": -0.04}, {"member": "N", "r²SCAN": -0.11, "PBEsol": -0.2, "RPBE": -0.17}, {"member": "O", "r²SCAN": -0.42, "PBEsol": -0.57, "RPBE": -0.47}, {"member": "S", "r²SCAN": -0.83, "PBEsol": -0.83, "RPBE": -0.71}, {"member": "Ni", "r²SCAN": 0.2, "PBEsol": 0.22, "RPBE": 0.18}, {"member": "Ga", "r²SCAN": 0.02, "PBEsol": 0.09, "RPBE": 0.11}, {"member": "Te", "note": "A form that counts at the boundary moves three or more of the host's atoms by over 0.6 Å in this narrow cell, so its energy may depend on the coverage. ", "r²SCAN": -1.25, "PBEsol": -1.14, "RPBE": -0.91}], "agreement": {"margin": 0.05, "all methods": {"on_each_member's_sign": {"agree": 6, "disagree": 0, "too_close_to_tell": 2}, "on_each_pair's_order": {"agree": 26, "disagree": 0, "too_close_to_tell": 2}}, "RPBE against r²SCAN": {"on_each_member's_sign": {"agree": 6, "disagree": 0, "too_close_to_tell": 2}, "on_each_pair's_order": {"agree": 26, "disagree": 0, "too_close_to_tell": 2}, "mean_difference": 0.0575, "mean_absolute_difference_as_percent_of_the_mean_size": 24.7, "mean_absolute_difference_in_changes_between_members_as_percent_of_their_mean_size": 25.9}, "PBEsol against r²SCAN": {"on_each_member's_sign": {"agree": 5, "disagree": 0, "too_close_to_tell": 2}, "on_each_pair's_order": {"agree": 20, "disagree": 0, "too_close_to_tell": 1}, "mean_difference": -0.00571, "mean_absolute_difference_as_percent_of_the_mean_size": 15.5, "mean_absolute_difference_in_changes_between_members_as_percent_of_their_mean_size": 17.3}}}]}